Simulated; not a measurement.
{"series": "The (110) films of Ta (bcc)", "what_changes": "the thickness", "about": "These values are gathered from the members' own records, and the series may have further members that aren't given here. A pair of members is compared in the methods that have both. The methods disagree on it if two put it in opposite orders, each by more than any stated margin, and it's otherwise too close to tell if one is within that margin. Signs are counted likewise. A percentage is null where the mean size is within the margin. Agreement between methods doesn't show that they're right.", "quantities": [{"quantity": "the ballistic conductance per area along [1-1-1], in 1/(fΩ m²)", "methods_and_checks": ["Plane-wave DFT in VASP, for perfect, free-standing cuts through the crystal, relaxed in r²SCAN in their shortest repeat, and scaled to each other method's lattice. PBEsol+SOC has spin–orbit coupling. Sizes are nominal. The ballistic conductance counts the open channels at 300 K, and isn't a resistivity. It hasn't been checked against measurements."], "members": [{"member": "0.23 nm, of Ta", "r²SCAN": 2.29, "PBEsol": 2.39, "RPBE": 2.31, "PBEsol+SOC": 1.85}, {"member": "0.47 nm, of Ta2", "r²SCAN": 1.73, "PBEsol": 1.76, "RPBE": 1.72, "PBEsol+SOC": 1.68}, {"member": "0.70 nm, of Ta3", "r²SCAN": 1.43, "PBEsol": 1.46, "RPBE": 1.41, "PBEsol+SOC": 1.4}, {"member": "0.94 nm, of Ta4", "r²SCAN": 1.27, "PBEsol": 1.36, "RPBE": 1.26, "PBEsol+SOC": 1.36}, {"member": "1.17 nm, of Ta5", "r²SCAN": 1.22, "PBEsol": 1.33, "RPBE": 1.21, "PBEsol+SOC": 1.32}, {"member": "1.40 nm, of Ta6", "r²SCAN": 1.35, "PBEsol": 1.38, "RPBE": 1.33, "PBEsol+SOC": 1.32}, {"member": "1.87 nm, of Ta8", "r²SCAN": 1.36, "PBEsol": 1.41, "RPBE": 1.34, "PBEsol+SOC": 1.39}, {"member": "2.34 nm, of Ta10", "r²SCAN": 1.38, "PBEsol": 1.44, "RPBE": 1.37, "PBEsol+SOC": 1.41}, {"member": "3.04 nm, of Ta13", "note": "A start with moments didn't settle or gave no result, so a lower magnetic state may be missed.", "r²SCAN": 1.36, "PBEsol": 1.43, "RPBE": 1.34, "PBEsol+SOC": 1.4}, {"member": "3.98 nm, of Ta17", "r²SCAN": 1.39, "PBEsol": 1.45, "RPBE": 1.37, "PBEsol+SOC": 1.43}], "agreement": {"margin": 0.05, "all methods": {"on_each_member's_sign": {"agree": 10, "disagree": 0}, "on_each_pair's_order": {"agree": 24, "disagree": 0, "too_close_to_tell": 21}}, "PBEsol against r²SCAN": {"on_each_member's_sign": {"agree": 10, "disagree": 0}, "on_each_pair's_order": {"agree": 27, "disagree": 0, "too_close_to_tell": 18}, "mean_difference": 0.063, "mean_absolute_difference_as_percent_of_the_mean_size": 4.3, "mean_absolute_difference_in_changes_between_members_as_percent_of_their_mean_size": 11.8}, "RPBE against r²SCAN": {"on_each_member's_sign": {"agree": 10, "disagree": 0}, "on_each_pair's_order": {"agree": 32, "disagree": 0, "too_close_to_tell": 13}, "mean_difference": -0.012, "mean_absolute_difference_as_percent_of_the_mean_size": 1.1, "mean_absolute_difference_in_changes_between_members_as_percent_of_their_mean_size": 3.9}, "PBEsol+SOC against r²SCAN": {"on_each_member's_sign": {"agree": 10, "disagree": 0}, "on_each_pair's_order": {"agree": 24, "disagree": 0, "too_close_to_tell": 21}, "mean_difference": -0.022, "mean_absolute_difference_as_percent_of_the_mean_size": 6.0, "mean_absolute_difference_in_changes_between_members_as_percent_of_their_mean_size": 47.9}}}, {"quantity": "the ballistic conductance per area along [001], in 1/(fΩ m²)", "methods_and_checks": ["Plane-wave DFT in VASP, for perfect, free-standing cuts through the crystal, relaxed in r²SCAN in their shortest repeat, and scaled to each other method's lattice. PBEsol+SOC has spin–orbit coupling. Sizes are nominal. The ballistic conductance counts the open channels at 300 K, and isn't a resistivity. It hasn't been checked against measurements."], "members": [{"member": "0.23 nm, of Ta", "r²SCAN": 2.65, "PBEsol": 2.67, "RPBE": 2.63, "PBEsol+SOC": 2.28}, {"member": "0.47 nm, of Ta2", "r²SCAN": 2.27, "PBEsol": 2.27, "RPBE": 2.25, "PBEsol+SOC": 2.21}, {"member": "0.70 nm, of Ta3", "r²SCAN": 1.83, "PBEsol": 1.91, "RPBE": 1.81, "PBEsol+SOC": 1.82}, {"member": "0.94 nm, of Ta4", "r²SCAN": 1.52, "PBEsol": 1.61, "RPBE": 1.5, "PBEsol+SOC": 1.63}, {"member": "1.17 nm, of Ta5", "r²SCAN": 1.55, "PBEsol": 1.68, "RPBE": 1.53, "PBEsol+SOC": 1.69}, {"member": "1.40 nm, of Ta6", "r²SCAN": 1.63, "PBEsol": 1.69, "RPBE": 1.61, "PBEsol+SOC": 1.68}, {"member": "1.87 nm, of Ta8", "r²SCAN": 1.65, "PBEsol": 1.71, "RPBE": 1.63, "PBEsol+SOC": 1.7}, {"member": "2.34 nm, of Ta10", "r²SCAN": 1.66, "PBEsol": 1.72, "RPBE": 1.63, "PBEsol+SOC": 1.72}, {"member": "3.04 nm, of Ta13", "note": "A start with moments didn't settle or gave no result, so a lower magnetic state may be missed.", "r²SCAN": 1.62, "PBEsol": 1.7, "RPBE": 1.6, "PBEsol+SOC": 1.7}, {"member": "3.98 nm, of Ta17", "r²SCAN": 1.65, "PBEsol": 1.73, "RPBE": 1.63, "PBEsol+SOC": 1.74}], "agreement": {"margin": 0.05, "all methods": {"on_each_member's_sign": {"agree": 10, "disagree": 0}, "on_each_pair's_order": {"agree": 28, "disagree": 0, "too_close_to_tell": 17}}, "PBEsol against r²SCAN": {"on_each_member's_sign": {"agree": 10, "disagree": 0}, "on_each_pair's_order": {"agree": 29, "disagree": 0, "too_close_to_tell": 16}, "mean_difference": 0.066, "mean_absolute_difference_as_percent_of_the_mean_size": 3.7, "mean_absolute_difference_in_changes_between_members_as_percent_of_their_mean_size": 11.3}, "RPBE against r²SCAN": {"on_each_member's_sign": {"agree": 10, "disagree": 0}, "on_each_pair's_order": {"agree": 34, "disagree": 0, "too_close_to_tell": 11}, "mean_difference": -0.021, "mean_absolute_difference_as_percent_of_the_mean_size": 1.2, "mean_absolute_difference_in_changes_between_members_as_percent_of_their_mean_size": 0.6}, "PBEsol+SOC against r²SCAN": {"on_each_member's_sign": {"agree": 10, "disagree": 0}, "on_each_pair's_order": {"agree": 28, "disagree": 0, "too_close_to_tell": 17}, "mean_difference": 0.014, "mean_absolute_difference_as_percent_of_the_mean_size": 5.7, "mean_absolute_difference_in_changes_between_members_as_percent_of_their_mean_size": 39.0}}}, {"quantity": "the excess energy over the bulk and any surplus element, for the nominal surface, as a mean of both faces, in J/m²", "methods_and_checks": ["Plane-wave DFT in VASP, for perfect, free-standing cuts through the crystal, relaxed in r²SCAN in their shortest repeat, and scaled to each other method's lattice. PBEsol+SOC has spin–orbit coupling. Sizes are nominal. The ballistic conductance counts the open channels at 300 K, and isn't a resistivity. It hasn't been checked against measurements."], "members": [{"member": "0.23 nm, of Ta", "r²SCAN": 3.15, "PBEsol": 3.24, "RPBE": 2.81}, {"member": "0.47 nm, of Ta2", "r²SCAN": 2.58, "PBEsol": 2.62, "RPBE": 2.25}, {"member": "0.70 nm, of Ta3", "r²SCAN": 2.56, "PBEsol": 2.61, "RPBE": 2.24}, {"member": "0.94 nm, of Ta4", "r²SCAN": 2.53, "PBEsol": 2.58, "RPBE": 2.2}, {"member": "1.17 nm, of Ta5", "r²SCAN": 2.55, "PBEsol": 2.6, "RPBE": 2.22}, {"member": "1.40 nm, of Ta6", "r²SCAN": 2.55, "PBEsol": 2.59, "RPBE": 2.22}, {"member": "1.87 nm, of Ta8", "r²SCAN": 2.54, "PBEsol": 2.58, "RPBE": 2.22}, {"member": "2.34 nm, of Ta10", "r²SCAN": 2.55, "PBEsol": 2.59, "RPBE": 2.22}, {"member": "3.04 nm, of Ta13", "note": "A start with moments didn't settle or gave no result, so a lower magnetic state may be missed.", "r²SCAN": 2.54, "PBEsol": 2.59, "RPBE": 2.22}, {"member": "3.98 nm, of Ta17", "r²SCAN": 2.54, "PBEsol": 2.59, "RPBE": 2.22}], "agreement": {"margin": 0.03, "all methods": {"on_each_member's_sign": {"agree": 10, "disagree": 0}, "on_each_pair's_order": {"agree": 10, "disagree": 0, "too_close_to_tell": 35}}, "PBEsol against r²SCAN": {"on_each_member's_sign": {"agree": 10, "disagree": 0}, "on_each_pair's_order": {"agree": 11, "disagree": 0, "too_close_to_tell": 34}, "mean_difference": 0.05, "mean_absolute_difference_as_percent_of_the_mean_size": 1.9, "mean_absolute_difference_in_changes_between_members_as_percent_of_their_mean_size": 10.0}, "RPBE against r²SCAN": {"on_each_member's_sign": {"agree": 10, "disagree": 0}, "on_each_pair's_order": {"agree": 10, "disagree": 0, "too_close_to_tell": 35}, "mean_difference": -0.327, "mean_absolute_difference_as_percent_of_the_mean_size": 12.5, "mean_absolute_difference_in_changes_between_members_as_percent_of_their_mean_size": 5.5}}}]}